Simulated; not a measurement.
{"reaction": "MoO2(acac)2 + HCl → MoO(acac)2(OH)Cl", "what": "Addition in the gas: the H–Cl bond of HCl adds across Mo=O, with Cl going to Mo.", "abbreviations": {"acac": "acetylacetonate, C5H7O2"}, "about": "One reaction of two uncharged molecules in the gas. The first is a precursor for atomic layer or chemical vapour deposition, a fragment of one or the product of its earlier exchanges, and the other a co-reactant, etchant, by-product or radical that it may meet. Such reactions run where doses overlap, and are only analogues of those on a surface. The reaction was listed by rule, so the same pair may react faster in another way, and its molecules may never have been made. Each is taken as a monomer, though some, such as BH3 and many of Al's, dimerise. Formulas show which atoms are joined, and no multiple bonds.", "method": {"program": "PySCF 2.15.1, in Gaussian basis sets with density fitting. Elements beyond Kr have scalar-relativistic core potentials, and lighter ones no relativity.", "search": "The learned potential OrbMol-v2 searched each molecule's shapes, conformers and spins. It sought the path from random guesses with the bonds half made, and by drawing the free molecules together, and followed each saddle down on both sides. Isomers of one complex are taken to interconvert freely.", "structures": "The lowest few forms of each molecule and the lowest path's saddles were relaxed in ωB97X-D3(BJ), in def2-TZVP with def2-SVP on C and H. So were that path's intermediates, and the reactants' complex and the deepest one where the potential binds them by over 34 kJ/mol, in one whole spin. That functional also gave the harmonic vibrations (by finite differences), the dipoles, the Mayer bond orders and the Hirshfeld charges, whose free atoms are spherical, spin-restricted Hartree–Fock ones.", "energies": "Single points on those structures in def2-TZVPD, with no counterpoise correction. ωB97M-V is the main method, and each molecule has the spin that is lowest in it. Open shells are unrestricted, and so is a singlet saddle, pair's complex or molecule with a partly filled d shell, where ωB97X-D3(BJ) finds that lower. Those states were tested for stability only in that functional, from which the others start. The d⁰ molecules of Cr, Ru and Os were tested too, unless a doubt says otherwise, but are taken as open shells only where all four functionals prefer that by 8 kJ/mol or more, since exact exchange favours it. Other singlet molecules are restricted and untested. r²SCAN has no exact exchange, and usually puts barriers too low. Spin–orbit coupling is left out, but for the levels of free O, OH and halogen atoms, which are from separate first-order PBE0 runs in our DFT code.", "thermal_terms": "Ideal gases at 1 bar, of rigid rotors with unscaled harmonic vibrations, each in one conformer. The entropy of modes under about 100 cm⁻¹ is damped by Grimme's formula. All the methods share these terms.", "rates": "Transition-state theory from the free reactants over each saddle, with Eckart's tunnelling. That is in series with their meeting, as hard spheres 5 Å across, and with the products' parting, by detailed balance with such a meeting (or for a single product, with its falling apart at kT/h). They're forward rates, in the limit of high pressure, with any complex in a steady state. An error of 10 kJ/mol changes one eightfold at 300 °C. The shared entropies' error can be tenfold too, and isn't in the spread."}, "known_errors": ["Against measurements on small molecules, ωB97M-V missed three of our five marks. Its reaction enthalpies are off by 7 kJ/mol on average (8%) in 27 cases with no transition metal, which passed, and by 20 (24%) in 14 with one, which missed. Its 16 rates of abstraction are off threefold on average, which passed. Its 12 other rates are off twentyfold, and their changes between like cases by 106%, which missed. The worst are its only two of transition metals: Ti(NMe2)4 with NH3 is ten million times too slow, for no known reason, and Fe(CO)4 with H2, which changes spin, 20,000 times too fast. Its 20 activation energies are off by 7 kJ/mol (42%), which missed. In that order CCSD(T), which lacks that Ti case, is off by 6%, 16%, elevenfold, eightfold and 21%. Four more cases have no calculated rate. Nearly all the rates are of silanes and germanes, and none is of Mo, W, Ru, Rh or Ir, nor of an exchange between centres, a silylation, an addition to an oxo or a transfer of O.", "In 47 random cases with a rate, most of them small, a separate search from other random starts gave one over ten times higher in 1 (2%), by 300,000 times, and over ten times lower in 2.", "DFT refines only the potential's lowest saddle for a stage, unless that fails. "], "molecules": {"MoO2(acac)2": {"spin": "singlet", "charges_e": ["Mo +0.93"], "dipole_D": 7.13, "symmetry_number": 2}, "HCl": {"spin": "singlet", "reacting_bonds": ["H–Cl 1.28 Å, order 0.99"], "dipole_D": 1.26, "symmetry_number": 1}, "MoO(acac)2(OH)Cl": {"spin": "singlet", "reacting_bonds": ["Mo–Cl 2.31 Å, order 1.04", "H–O 1.02 Å, order 0.83"], "charges_e": ["Mo +0.94"], "dipole_D": 8.17, "symmetry_number": 1}}, "the_parted_bond_in_the_product": "H–Cl 3.81 Å, order 0.00", "reaction_enthalpy_at_298_K_kJ_mol": {"ωB97M-V": 13.6, "PW6B95-D3(BJ)": 6.5, "PBE0-D3(BJ)": -1.4, "r²SCAN-D4": -4.3, "range": "17.9 kJ/mol, of values near zero", "signs": "differ"}, "of_which_zero_point_kJ_mol": 11.3, "reaction_entropy_at_298_K_J_mol_K": -143.5, "ωB97M-V_reaction_free_energy_at_1_bar_kJ_mol": {"100 °C": 67.4, "200 °C": 82.0, "300 °C": 96.7, "400 °C": 111.2}, "paths": [{"whole_spin": "singlet", "tries": 184, "path": "The lowest found. A lower one may exist.", "stages": [{"saddle_between": "the reactants' complex and the product, by descents on the potential, whose saddle is like this one", "imaginary_mode_cm-1": "99i", "enthalpy_over_the_free_reactants_at_298_K_kJ_mol": {"ωB97M-V": 70.3, "PW6B95-D3(BJ)": 65.7, "PBE0-D3(BJ)": 62.9, "r²SCAN-D4": 48.2, "range": "22.1 kJ/mol, 36% of their mean size", "signs": "agree"}, "of_which_zero_point_kJ_mol": 11.1, "entropy_at_298_K_J_mol_K": -165.2, "parting": ["H–Cl 1.88 Å, order 0.24"], "forming": ["Mo–Cl 3.19 Å, order 0.35", "H–O 1.03 Å, order 0.73"], "charge_on_the_first_reactants_atoms_e": 0.37, "structure_Å": "Mo 0.00 0.00 0.00; C 2.53 -3.66 -0.55; H 3.42 -3.15 -0.14; H 2.82 -4.27 -1.41; H 2.12 -4.30 0.24; C 1.51 -2.61 -0.91; O 1.07 -1.92 0.05; C 1.08 -2.45 -2.25; H 1.53 -3.05 -3.04; C 0.00 -1.64 -2.55; C -0.56 -1.49 -3.93; H -1.63 -1.72 -3.92; H -0.45 -0.43 -4.20; H -0.04 -2.13 -4.66; O -0.63 -0.95 -1.65; C 1.62 3.63 1.70; H 0.69 4.19 1.49; H 1.57 3.30 2.75; H 2.48 4.30 1.56; C 1.67 2.44 0.80; O 0.77 1.55 1.04; C 2.61 2.32 -0.22; H 3.32 3.13 -0.39; C 2.63 1.19 -1.04; C 3.56 1.08 -2.20; H 4.39 1.80 -2.15; H 2.96 1.29 -3.10; H 3.94 0.05 -2.28; O 1.85 0.19 -0.86; O -1.49 0.97 -0.30; O -0.51 -0.66 1.41; Cl -0.01 2.08 -2.42; H -1.29 1.49 -1.17"}], "lowest_complexes_found": [{"what": "the reactants' complex", "enthalpy_over_the_free_reactants_at_298_K_kJ_mol": {"ωB97M-V": -29.7, "PW6B95-D3(BJ)": -30.0, "PBE0-D3(BJ)": -34.2, "r²SCAN-D4": -34.3, "range": "4.6 kJ/mol, 14% of their mean size", "signs": "agree"}, "entropy_at_298_K_J_mol_K": -129.8, "parting": ["H–Cl 1.30 Å, order 0.92"], "forming": ["Mo–Cl 4.19 Å, order 0.03", "H–O 1.85 Å, order 0.04"], "charge_on_the_first_reactants_atoms_e": 0.06}]}], "rates": {"°C": [100, 200, 300, 400], "log10_rate_constant_cm3_per_molecule_and_s": {"ωB97M-V": [-24.9, -22.6, -21.1, -20.1], "PW6B95-D3(BJ)": [-24.2, -22.1, -20.7, -19.7], "PBE0-D3(BJ)": [-23.8, -21.8, -20.5, -19.5], "r²SCAN-D4": [-21.8, -20.2, -19.1, -18.4], "range": [3.1, 2.4, 2.0, 1.7]}, "ωB97M-V_log10_chance_per_collision": [-15.5, -13.3, -11.8, -10.8], "ωB97M-V_limited_at_300_°C_by": "a saddle", "ωB97M-V_tunnelling_factor_at_the_highest_saddle": [1.0, 1.0, 1.0, 1.0]}, "doubts": ["A single product has to lose its energy in collisions, so at a reactor's low pressure the rate can be far lower, or the product may fall apart in another way.", "Some of these results are doubtful; see the notes after them."], "notes_on_the_results": {"doubts": ["On the potential the singlet saddle's descent towards the products stops in a strained form, about 40 kJ/mol over them. The way between the two wasn't sought, so the barrier may be higher."]}, "run_times": ["search over shapes, conformers and spins, with the learned potential OrbMol-v2, 2 runs (31 to 33 atoms): 189 to 210 s each on 16 vCPUs (AMD EPYC, Intel Xeon).", "ωB97X-D3(BJ) relaxations and vibrations, and single points in four functionals, in PySCF, 2 runs (31 to 33 atoms): 3,719 to 8,281 s each on 32 vCPUs (AMD EPYC).", "search over shapes, conformers and spins, with the learned potential OrbMol-v2 (2 atoms): 10 s on 4 vCPUs (AMD EPYC).", "ωB97X-D3(BJ) relaxations and vibrations, and single points in four functionals, in PySCF (2 atoms): 8 s on 4 vCPUs (AMD EPYC).", "search for a reaction's path, with the learned potential OrbMol-v2, 2 runs (33 atoms): 814 to 2,088 s each on 16 vCPUs (AMD EPYC, Intel Xeon).", "ωB97X-D3(BJ) saddle search and vibrations, and single points in four functionals, in PySCF (33 atoms): 6,836 s on 32 vCPUs (AMD EPYC).", "ωB97X-D3(BJ) relaxation of a complex, its vibrations, and single points in four functionals, in PySCF (33 atoms): 8,408 s on 32 vCPUs (AMD EPYC)."]}